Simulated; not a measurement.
{"reaction": "MoBr4 + CH3OH → MoH(CH3O)Br4", "what": "Oxidative addition in the gas: the metal inserts into the O–H bond of CH3OH.", "about": "One reaction of two uncharged molecules in the gas. The first is a precursor for atomic layer or chemical vapour deposition, a fragment of one or the product of its earlier exchanges, and the other a co-reactant, etchant, by-product or radical that it may meet. Such reactions run where doses overlap, and are only analogues of those on a surface. The reaction was listed by rule, so the same pair may react faster in another way, and its molecules may never have been made. Each is taken as a monomer, though some, such as BH3 and many of Al's, dimerise. Formulas show which atoms are joined, and no multiple bonds.", "method": {"program": "PySCF 2.15.1, in Gaussian basis sets with density fitting. Elements beyond Kr have scalar-relativistic core potentials, and lighter ones no relativity.", "search": "The learned potential OrbMol-v2 searched each molecule's shapes, conformers and spins. It sought the path from random guesses with the bonds half made, and by drawing the free molecules together, and followed each saddle down on both sides. Isomers of one complex are taken to interconvert freely.", "structures": "The lowest few forms of each molecule and the lowest path's saddles were relaxed in ωB97X-D3(BJ), in def2-TZVP with def2-SVP on C and H. So were that path's intermediates, and the reactants' complex and the deepest one where the potential binds them by over 34 kJ/mol, in one whole spin. That functional also gave the harmonic vibrations (by finite differences), the dipoles, the Mayer bond orders and the Hirshfeld charges, whose free atoms are spherical, spin-restricted Hartree–Fock ones.", "energies": "Single points on those structures in def2-TZVPD, with no counterpoise correction. ωB97M-V is the main method, and each molecule has the spin that is lowest in it. Open shells are unrestricted, and so is a singlet saddle, pair's complex or molecule with a partly filled d shell, where ωB97X-D3(BJ) finds that lower. Those states were tested for stability only in that functional, from which the others start. The d⁰ molecules of Cr, Ru and Os were tested too, unless a doubt says otherwise, but are taken as open shells only where all four functionals prefer that by 8 kJ/mol or more, since exact exchange favours it. Other singlet molecules are restricted and untested. r²SCAN has no exact exchange, and usually puts barriers too low. Spin–orbit coupling is left out, but for the levels of free O, OH and halogen atoms, which are from separate first-order PBE0 runs in our DFT code.", "CCSD(T)": "On restricted Hartree–Fock orbitals with a frozen core, in def2-TZVPP, plus MP2's change on going to def2-QZVPP. It isn't extrapolated to a complete basis. Transition metals' outer s and p shells, and the d shells of Ga to Br and In to I, are correlated in these valence bases with no counterpoise correction, which overbinds their saddles and complexes (by up to 26 kJ/mol, or 39%, in a few tests in MP2).", "thermal_terms": "Ideal gases at 1 bar, of rigid rotors with unscaled harmonic vibrations, each in one conformer. The entropy of modes under about 100 cm⁻¹ is damped by Grimme's formula. All the methods share these terms.", "rates": "Transition-state theory from the free reactants over each saddle, with Eckart's tunnelling. That is in series with their meeting, as hard spheres 5 Å across, and with the products' parting, by detailed balance with such a meeting (or for a single product, with its falling apart at kT/h). They're forward rates, in the limit of high pressure, with any complex in a steady state. An error of 10 kJ/mol changes one eightfold at 300 °C. The shared entropies' error can be tenfold too, and isn't in the spread."}, "known_errors": ["Against measurements on small molecules, ωB97M-V missed three of our five marks. Its reaction enthalpies are off by 7 kJ/mol on average (8%) in 27 cases with no transition metal, which passed, and by 20 (24%) in 14 with one, which missed. Its 16 rates of abstraction are off threefold on average, which passed. Its 12 other rates are off twentyfold, and their changes between like cases by 106%, which missed. The worst are its only two of transition metals: Ti(NMe2)4 with NH3 is ten million times too slow, for no known reason, and Fe(CO)4 with H2, which changes spin, 20,000 times too fast. Its 20 activation energies are off by 7 kJ/mol (42%), which missed. In that order CCSD(T), which lacks that Ti case, is off by 6%, 16%, elevenfold, eightfold and 21%. Four more cases have no calculated rate. Nearly all the rates are of silanes and germanes, and none is of Mo, W, Ru, Rh or Ir, nor of an exchange between centres, a silylation, an addition to an oxo or a transfer of O.", "In 47 random cases with a rate, most of them small, a separate search from other random starts gave one over ten times higher in 1 (2%), by 300,000 times, and over ten times lower in 2.", "DFT refines only the potential's lowest saddle for a stage, unless that fails. "], "molecules": {"MoBr4": {"spin": "triplet", "other_spins_over_it_kJ_mol": {"singlet, as one determinant that mixes spins (⟨S²⟩ is 1.00 in ωB97M-V), so the pure spin's gap can be twice this": {"ωB97M-V": 33.7, "PW6B95-D3(BJ)": 31.6, "PBE0-D3(BJ)": 34.6, "r²SCAN-D4": 41.5}}, "charges_e": ["Mo +0.49"], "dipole_D": 0.0, "symmetry_number": 12}, "CH3OH": {"spin": "singlet", "reacting_bonds": ["O–H 0.96 Å, order 0.98"], "charges_e": ["O -0.26"], "dipole_D": 1.78, "symmetry_number": 1}, "MoH(CH3O)Br4": {"spin": "singlet", "reacting_bonds": ["Mo–O 1.77 Å, order 1.23", "Mo–H 1.63 Å, order 0.84"], "charges_e": ["Mo +0.62"], "dipole_D": 3.75, "symmetry_number": 1}}, "the_parted_bond_in_the_product": "O–H 2.58 Å, order 0.00", "reaction_enthalpy_at_298_K_kJ_mol": {"ωB97M-V": 120.8, "PW6B95-D3(BJ)": 102.7, "PBE0-D3(BJ)": 101.9, "r²SCAN-D4": 69.6, "CCSD(T)": 89.2, "range": "51.2 kJ/mol, 53% of their mean size", "signs": "agree"}, "of_which_zero_point_kJ_mol": -2.3, "reaction_entropy_at_298_K_J_mol_K": -155.0, "ωB97M-V_reaction_free_energy_at_1_bar_kJ_mol": {"100 °C": 178.7, "200 °C": 194.1, "300 °C": 209.1, "400 °C": 224.0}, "paths": [{"whole_spin": "singlet", "tries": 192, "path": "The lowest found. A lower one may exist.", "stages": [{"saddle_between": "the reactants' complex and the product, by descents in DFT", "imaginary_mode_cm-1": "952i", "enthalpy_over_the_free_reactants_at_298_K_kJ_mol": {"ωB97M-V": 210.4, "PW6B95-D3(BJ)": 185.6, "PBE0-D3(BJ)": 184.4, "r²SCAN-D4": 151.4, "CCSD(T)": 170.9, "range": "59.0 kJ/mol, 33% of their mean size", "signs": "agree"}, "of_which_zero_point_kJ_mol": -9.7, "entropy_at_298_K_J_mol_K": -163.5, "parting": ["O–H 1.56 Å, order 0.14"], "forming": ["Mo–O 2.03 Å, order 0.76", "Mo–H 1.64 Å, order 0.70"], "charge_on_the_first_reactants_atoms_e": 0.06, "spin_on_them": -0.3, "structure_Å": "Mo 0.00 0.00 0.00; Br -2.30 -0.71 -0.26; Br -0.33 0.35 2.34; Br 0.78 -1.97 -1.11; Br -0.21 1.88 -1.46; C 2.30 1.92 0.69; H 3.35 2.09 0.44; H 2.19 1.88 1.79; H 1.67 2.74 0.31; O 1.91 0.67 0.16; H 1.31 -0.63 0.76"}]}, {"whole_spin": "triplet", "tries": 216, "path": "The lowest found, which DFT didn't confirm whole, so it has no rate. A lower one may exist.", "another_search": "Those tries were in two searches, of which the other found no path.", "stages": [{"no_saddle_in_DFT": "The potential has one between the reactants' complex and the product. DFT converged one from it, but its descents didn't reach those minima.", "electronic_energy_of_the_potentials_saddle_over_the_free_reactants_kJ_mol": {"ωB97M-V": 238.1, "PW6B95-D3(BJ)": 217.7, "PBE0-D3(BJ)": 218.5, "r²SCAN-D4": 188.5, "range": "49.6 kJ/mol, 23% of their mean size", "signs": "agree"}}], "lowest_complexes_found": [{"what": "the reactants' complex", "enthalpy_over_the_free_reactants_at_298_K_kJ_mol": {"ωB97M-V": -73.1, "PW6B95-D3(BJ)": -64.3, "PBE0-D3(BJ)": -64.7, "r²SCAN-D4": -63.6, "range": "9.5 kJ/mol, 14% of their mean size", "signs": "agree"}, "entropy_at_298_K_J_mol_K": -143.7, "parting": ["O–H 0.97 Å, order 0.94"], "forming": ["Mo–O 2.26 Å, order 0.28", "Mo–H 2.75 Å, order 0.00"], "charge_on_the_first_reactants_atoms_e": -0.18, "spin_on_them": 1.96}]}], "rates": {"whole_spin": "singlet", "°C": [100, 200, 300, 400], "log10_rate_constant_cm3_per_molecule_and_s": {"ωB97M-V": [-44.1, -37.7, -33.5, -30.5], "PW6B95-D3(BJ)": [-40.6, -35.0, -31.3, -28.6], "PBE0-D3(BJ)": [-40.5, -34.9, -31.2, -28.5], "r²SCAN-D4": [-35.8, -31.2, -28.2, -25.9], "CCSD(T)": [-38.6, -33.4, -29.9, -27.5], "range": [8.3, 6.5, 5.3, 4.6]}, "ωB97M-V_log10_chance_per_collision": [-34.7, -28.4, -24.2, -21.3], "ωB97M-V_limited_at_300_°C_by": "a saddle", "ωB97M-V_tunnelling_factor_at_the_highest_saddle": [1.9, 1.5, 1.3, 1.2]}, "doubts": ["A single product has to lose its energy in collisions, so at a reactor's low pressure the rate can be far lower, or the product may fall apart in another way.", "Some of these results are doubtful; see the notes after them."], "notes_on_the_results": {"doubts": ["The singlet saddle mixes spins (⟨S²⟩ is 0.27 in ωB97M-V, for 0), so one determinant describes it poorly, and nothing was projected out.", "The rate is the singlet path's, which the reactants in their lowest spins can reach only by a change of spin. That crossing wasn't calculated, and can make it far slower."]}, "run_times": ["search over shapes, conformers and spins, with the learned potential OrbMol-v2, 3 runs (5 to 11 atoms): 12 to 42 s each on 4 vCPUs (AMD EPYC, Intel Xeon).", "ωB97X-D3(BJ) relaxations and vibrations, and single points in four functionals, in PySCF, 2 runs (5 to 11 atoms): 2,650 to 6,673 s each on 16 vCPUs (AMD EPYC, Intel Xeon).", "ωB97X-D3(BJ) relaxations and vibrations, and single points in four functionals, in PySCF (6 atoms): 31 s on 4 vCPUs (AMD EPYC).", "search for a reaction's path, with the learned potential OrbMol-v2, 4 runs (11 atoms): 171 to 414 s each on 16 vCPUs (AMD EPYC).", "ωB97X-D3(BJ) saddle search and vibrations, and single points in four functionals, in PySCF, 2 runs (11 atoms): 6,468 to 12,173 s each on 16 vCPUs (AMD EPYC).", "CCSD(T) in a triple-zeta basis, and MP2 in that and a quadruple-zeta one, in PySCF, 3 runs (5 to 11 atoms): 3,244 to 9,654 s each on 32 vCPUs (AMD EPYC, Intel Xeon).", "ωB97X-D3(BJ) relaxation of a complex, its vibrations, and single points in four functionals, in PySCF, 2 runs (11 atoms): 1,913 to 2,678 s each on 16 vCPUs (Intel Xeon).", "CCSD(T) in a triple-zeta basis, and MP2 in that and a quadruple-zeta one, in PySCF (6 atoms): 21 s on 4 vCPUs (AMD EPYC)."]}